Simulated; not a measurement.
{"series": "Defects on a site of As in zinc-blende GaAs, at the charge -2", "what_changes": "the guest", "about": "These values are gathered from the members' own records, and the series may have further members that aren't given here. A pair of members is compared in the methods that have both. The methods disagree on it if two put it in opposite orders, each by more than any stated margin, and it's otherwise too close to tell if one is within that margin. Signs are counted likewise. A percentage is null where the mean size is within the margin. Agreement between methods doesn't show that they're right.", "quantities": [{"quantity": "the relaxation volume with the Fermi level tied to the valence band's edge, in Å³", "methods_and_checks": ["Plane-wave PAW DFT, from supercells' stresses, with each method on its own lattice. Against measurements, and as a share of their mean size, HSE06 missed the volumes of 12 dopants in Si, Ge, GaAs and diamond by 20% on average, the pressure shifts of 16 levels in Si, Ge, GaAs and InP by 19%, and the traceless dipoles of 6 defects in Si and diamond by 26%, with every clear sign right. Most of those levels' shifts are largely the band's own. No other host was checked, and so no oxide or nitride."], "members": [{"member": "B on a site of As", "HSE06": -17.8, "DD-r²SCAN": -17.3, "r²SCAN": -18.0}, {"member": "Ga on a site of As", "HSE06": 6.9, "DD-r²SCAN": 6.1, "r²SCAN": 5.7}], "agreement": {"margin": 0.7, "all methods": {"on_each_member's_sign": {"agree": 2, "disagree": 0}, "on_each_pair's_order": {"agree": 1, "disagree": 0}}, "DD-r²SCAN against HSE06": {"on_each_member's_sign": {"agree": 2, "disagree": 0}, "on_each_pair's_order": {"agree": 1, "disagree": 0}, "mean_difference": -0.15, "mean_absolute_difference_as_percent_of_the_mean_size": 5.3, "mean_absolute_difference_in_changes_between_members_as_percent_of_their_mean_size": 5.3}, "r²SCAN against HSE06": {"on_each_member's_sign": {"agree": 2, "disagree": 0}, "on_each_pair's_order": {"agree": 1, "disagree": 0}, "mean_difference": -0.7, "mean_absolute_difference_as_percent_of_the_mean_size": 5.7, "mean_absolute_difference_in_changes_between_members_as_percent_of_their_mean_size": 4.0}}}]}